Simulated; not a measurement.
{"property": "nucleation of a metal on a surface: a small cluster, flat against heaped", "metal": "In", "atoms": 4, "substrate": "bare wurtzite ZnO(10-10)", "series": ["In clusters on bare wurtzite ZnO(10-10), by the number of atoms", "Clusters of 4 atoms on bare wurtzite ZnO(10-10), by the metal", "Clusters of 4 In atoms, by the substrate"], "slab": "The slab was cut from the bulk crystal, with 4 bilayers, of which the lowest 2 are held. Its back is bare and relaxed. Its cell has 128 atoms.", "method": "Plane-wave PAW DFT, with a dipole correction, a 2×2 k-mesh shifted off Γ and 0.03 eV of Gaussian smearing, from which the energies are extrapolated to none. r²SCAN+rVV10 (cutoff 570 eV) chose the structures. PBEsol (510 eV) and rev-vdW-DF2 (510 eV) relaxed those again wherever they give a value, with no wider search. All are on r²SCAN+rVV10's lattice. HSE06+D3(BJ) (510 eV) gives single points on r²SCAN+rVV10's structures. In the DFT code each final energy had a search for lower electronic states with collinear spins, which doesn't try every magnetic order. There is no spin–orbit, zero-point or thermal term, and no vibrations were calculated. The free atom is in each method's lowest state, which needn't be the real atom's.", "search": "The learned potentials PET-MAD-S v1.6.0 and PET-OMat-S v1.0.0 (with D3) and a third one relaxed 470 random, grown and altered starts, and any that split or came within 4.3 Å of its periodic image was dropped. r²SCAN+rVV10 at 450 eV on a 1×1 k-mesh shifted off Γ began to relax 18 of their low structures, and went on with 8, of which 2 had the full settings. A potential also chose some of the relaxations' steps, but every structure here ends on DFT's own forces (at most 0.06 eV/Å, or 0.08 in the other relaxed methods).", "definitions": "A cluster is heaped if an atom sits on top of others, or stands over 1.2 Å above one and clearly further from the slab, so an upright one counts. Any other is called flat, and can be tilted, puckered or even three-dimensional. Either may be a saddle. One under which a bond of the slab has parted counts apart, as reacted. Reactions, alloying and defects weren't searched for. But for their difference, the energies are of the lower of flat and heaped, and a positive binding is a gain.", "known_errors": "This method missed our own marks against measurements. In r²SCAN+rVV10, dimers' binding on metals had a median error of 47% (0.09 eV; always guessing the measured median gives 34%), too strong in 6 of 14, with the right sign in 10 of 11 changes over 0.1 eV. Lone atoms' binding, nearly all on metals, had a median error of 26% (0.53 eV; always guessing the measured median gives 15%), too strong in 21 of 26, with the right sign in 48 of 62 changes over 0.1 eV. Whether the flat cluster of six is the lower gave the observed wetting in 50 of 59 pairs, and wrongly said 'wets' in 9 and 'does not wet' in 0, while guessing that metals alone are wetted gets 50. No nitride, silica or passivated face was among these. A search of twice the effort from another seed, on 25 random pairs of this sort, ended over 0.1 eV lower for 8 of 129 structures and as much higher for 1 (by at most 1.2 eV, or 11% of that one's binding against free atoms). It found 6 forms that the first hadn't, and missed 3. With a denser mesh (and a metal one layer thicker) or a wider sheet, the binding per atom of 12 clusters of four against free atoms moved by at most 0.09 eV (2%). Heaped less flat moved by at most 0.11 eV (10% of its mean size), but for one case whose new search missed the lowest heap, by 2.0 eV.", "doubts": ["Some of these results are doubtful; see the notes after them."], "energies_eV": {"heaped less flat, for the whole cluster (positive if flat is lower)": {"r²SCAN+rVV10": 0.96, "PBEsol": 0.8, "rev-vdW-DF2": 0.86, "HSE06+D3(BJ)": 0.91}, "binding per atom, against lone adatoms": {"r²SCAN+rVV10": 0.1, "PBEsol": -0.09, "rev-vdW-DF2": -0.15, "HSE06+D3(BJ)": 0.32}, "binding of the last atom, against a lone adatom": {"r²SCAN+rVV10": 0.35}, "binding per atom, against free atoms": {"r²SCAN+rVV10": 2.44, "PBEsol": 2.37, "rev-vdW-DF2": 2.26, "HSE06+D3(BJ)": 2.35}, "binding against two clusters, of 2 and 2 atoms": {"r²SCAN+rVV10": 0.78, "PBEsol": 0.66, "rev-vdW-DF2": 0.57, "HSE06+D3(BJ)": 0.9}}, "agreement_on_the_sign": {"heaped less flat, for the whole cluster (positive if flat is lower)": "all 4 methods agree", "binding per atom, against lone adatoms": "the methods disagree"}, "structures_in_r²SCAN+rVV10": {"surface_cell_ang": [[12.9, 0.0], [0.0, 10.39]], "flat": {"shape": "planar", "raised_atoms": 0, "distances_between_neighbours_ang": [3.02, 3.02, 3.26, 3.34], "each_atom's_nearest_in_the_slab_ang": ["O 2.22", "Zn 2.71, Zn 2.71", "O 2.22", "O 2.37, O 2.37"], "heights_over_the_clean_slab's_highest_atom_but_H_ang": [1.82, 2.2, 1.82, 1.88], "largest_move_of_a_slab_atom_but_H_ang": 0.48, "bader_charge_e": 1.36, "atoms'_Hirshfeld_moments_muB": [0.0, 0.0, 0.0, 0.0], "moment_of_the_cell_muB": 0.0, "highest_filled_and_lowest_empty_level_on_the_mesh_from_the_vacuum_eV": [-4.34, -3.72], "binding_within_the_cluster_lifted_off_and_frozen_eV": 4.22, "binding_of_that_frozen_cluster_to_the_slab_eV": 5.55, "distance_to_its_periodic_image_ang": 4.8, "atoms_from_its_middle_ang": ["In -1.63 2.09 -0.11", "In 0.00 -0.43 0.27", "In 1.63 2.09 -0.11", "In 0.00 -3.75 -0.05"], "nearest_slab_atoms_ang": ["O -1.60 1.08 -2.08", "O 1.60 1.08 -2.08", "O 1.49 -4.17 -1.84", "O -1.49 -4.17 -1.84", "Zn -1.57 -0.89 -1.90", "Zn 1.57 -0.89 -1.90", "Zn 1.62 4.29 -1.84", "Zn -1.62 4.29 -1.84", "Zn 0.00 -3.52 -2.97", "Zn 3.27 1.72 -2.89", "Zn -3.27 1.72 -2.89", "Zn 0.00 1.72 -2.99", "O 0.00 -1.56 -2.94"]}, "heaped": {"shape": "three-dimensional", "raised_atoms": 1, "distances_between_neighbours_ang": [2.87, 3.09, 3.09, 3.45, 3.46], "each_atom's_nearest_in_the_slab_ang": ["O 2.25", "O 4.63", "O 2.28", "O 2.29"], "heights_over_the_clean_slab's_highest_atom_but_H_ang": [2.03, 4.24, 1.79, 1.79], "largest_move_of_a_slab_atom_but_H_ang": 0.47, "bader_charge_e": 1.08, "atoms'_Hirshfeld_moments_muB": [0.0, 0.0, 0.0, 0.0], "moment_of_the_cell_muB": 0.0, "highest_filled_and_lowest_empty_level_on_the_mesh_from_the_vacuum_eV": [-4.3, -3.53], "binding_within_the_cluster_lifted_off_and_frozen_eV": 4.65, "binding_of_that_frozen_cluster_to_the_slab_eV": 4.15, "distance_to_its_periodic_image_ang": 8.0, "atoms_from_its_middle_ang": ["In 0.00 -1.41 -0.43", "In -0.01 0.43 1.78", "In -2.43 0.49 -0.67", "In 2.43 0.49 -0.67"], "nearest_slab_atoms_ang": ["O 0.00 -0.96 -2.64", "O -3.16 -0.88 -2.36", "O 3.16 -0.88 -2.36", "Zn 0.00 -3.00 -2.50", "Zn 3.24 2.41 -2.34", "Zn -3.24 2.41 -2.34", "Zn -1.61 -0.29 -3.49", "Zn 1.60 -0.29 -3.49", "O 1.64 1.66 -3.42", "O -1.64 1.66 -3.42"]}}, "states_in_HSE06+D3(BJ)": {"flat": {"moment_of_the_cell_muB": 0.0, "highest_filled_and_lowest_empty_level_on_the_mesh_from_the_vacuum_eV": [-4.34, -3.34]}, "heaped": {"moment_of_the_cell_muB": 0.0, "highest_filled_and_lowest_empty_level_on_the_mesh_from_the_vacuum_eV": [-4.34, -3.2]}, "clean slab": {"band_edges_from_the_vacuum_on_a_2x2_mesh_through_Gamma_eV": [-6.7, -4.17]}, "D3's_part_of_heaped_less_flat_which_can_jump_with_coordination_eV": 0.2}, "lone_adatom": {"binding_against_the_free_atom_eV": {"r²SCAN+rVV10": 2.34, "PBEsol": 2.46, "rev-vdW-DF2": 2.42, "HSE06+D3(BJ)": 2.03}, "in_r²SCAN+rVV10": {"each_atom's_nearest_in_the_slab_ang": ["O 2.30, O 2.30"], "heights_over_the_clean_slab's_highest_atom_but_H_ang": [1.8], "largest_move_of_a_slab_atom_but_H_ang": 0.29, "bader_charge_e": 0.74, "atoms'_Hirshfeld_moments_muB": [0.0], "moment_of_the_cell_muB": 0.0, "work_function_eV": 3.77}}, "free_atom's_unpaired_electrons": {"r²SCAN+rVV10": 1.0, "PBEsol": 1.0, "rev-vdW-DF2": 1.0, "HSE06+D3(BJ)": 1.0}, "clean_slab_in_r²SCAN+rVV10": {"band_edges_from_the_vacuum_on_a_2x2_mesh_through_Gamma_eV": [-5.91, -4.65]}, "other_runs": "Those of the lone adatom, the clean slab and the other references are in this pair's record of two atoms, and each smaller cluster's in its own.", "notes_on_the_results": {"doubts": ["The program questioned the state or energy of the lone adatom in HSE06+D3(BJ) (gap_may_close)."]}, "run_times": ["relaxations with a learned potential, and not DFT, 5 runs (132 atoms): 1 to 20 s each on one shared H100.", "search for a cluster's structures on the learned potential PET-MAD-S v1.6.0 (132 atoms): 674 s on 8 vCPUs (AMD EPYC).", "search for a cluster's structures on the learned potential PET-OMat-S v1.0.0 (132 atoms): 766 s on 8 vCPUs (AMD EPYC).", "r²SCAN+rVV10 points of a first look at a cluster, in the DFT code, 10 runs (132 atoms): 195 to 920 s each on 8 vCPUs (AMD EPYC, AMD EPYC 9755, Intel Xeon).", "r²SCAN+rVV10 points of a first look at a cluster (first steps chosen on PET-MAD-S v1.6.0, corrected to them), in the DFT code, 3 runs (132 atoms): 221 to 327 s each on 8 vCPUs (AMD EPYC, AMD EPYC 9755).", "r²SCAN+rVV10 points of a first look at a cluster (first steps chosen on PET-OMat-S v1.0.0, corrected to them), in the DFT code, 5 runs (132 atoms): 217 to 881 s each on 8 vCPUs (AMD EPYC, AMD EPYC 9755, Intel Xeon).", "r²SCAN+rVV10 points that relax a cluster (first steps chosen on PET-OMat-S v1.0.0, corrected to them), in the DFT code, 3 runs (132 atoms): 123 to 438 s each on 8 vCPUs (AMD EPYC, Intel Xeon).", "r²SCAN+rVV10 points that relax a cluster (first steps chosen on PET-MAD-S v1.6.0, corrected to them), in the DFT code, 2 runs (132 atoms): 208 to 3,377 s each on 8 vCPUs (Intel Xeon).", "r²SCAN+rVV10 points that relax a cluster, in the DFT code, 3 runs (132 atoms): 39 to 70 s each on 8 vCPUs (AMD EPYC, Intel Xeon).", "r²SCAN+rVV10 points that relax a cluster, with the search for lower states (first steps chosen on PET-MAD-S v1.6.0, corrected to them), in the DFT code (132 atoms): 784 s on 16 vCPUs (Intel Xeon).", "r²SCAN+rVV10 points that relax a cluster, with the search for lower states, in the DFT code (132 atoms): 615 s on 16 vCPUs (Intel Xeon).", "PBEsol points that relax a cluster, with the search for lower states (first steps chosen on PET-MAD-S v1.6.0, corrected to them), in the DFT code (132 atoms): 368 s on 16 vCPUs (Intel Xeon).", "rev-vdW-DF2 points that relax a cluster, with the search for lower states (first steps chosen on PET-MAD-S v1.6.0, corrected to them), in the DFT code (132 atoms): 305 s on 16 vCPUs (AMD EPYC).", "HSE06+D3(BJ) single point of a cluster on its slab, with the search for lower states, in the DFT code, 2 runs (132 atoms): 2,030 to 3,707 s each on 32 vCPUs (AMD EPYC, Intel Xeon).", "r²SCAN+rVV10 single points of a cluster lifted off its slab, with the search for lower states, in the DFT code, 2 runs (4 atoms): 108 to 270 s each on 8 vCPUs (AMD EPYC, Intel Xeon).", "PBEsol points that relax a cluster, with the search for lower states, in the DFT code (132 atoms): 237 s on 16 vCPUs (Intel Xeon).", "rev-vdW-DF2 points that relax a cluster, with the search for lower states, in the DFT code (132 atoms): 359 s on 16 vCPUs (Intel Xeon)."]}